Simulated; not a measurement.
{"interface": "coincidence interface of B20 CoSi(001) with two sheets of graphene", "series": ["Clean interfaces of B20 CoSi(001) with liners and caps", "Clean interfaces of conductors with two sheets of graphene"], "method": "Plane-wave PAW r²SCAN+rVV10 in our DFT code, at 0 K, with a smooth cutoff centred on 510 eV. The cell is a superlattice of 156 atoms and 77 Å², with no vacuum. The wire, CoSi, has its own lattice, and its partner is strained to fit. The atoms and the period were relaxed with 3×3 k-points in the plane and 0.25 eV of Gaussian smearing. The works are from single points with 5×5 k-points and 0.2 eV, extrapolated to no smearing, each with a search for lower electronic states, magnetic ones included. The superlattice's k-points are staggered along z on purpose, for which our DFT code can warn of an asymmetric mesh. A parted cell has 13 Å of vacuum and a dipole correction, and was shaken and relaxed, with the atoms at the superlattice's second interface held. No reconstruction of a bare face was searched for. r²SCAN, rev-vdW-DF2 and RPBE+D4 are single points on those structures, scaled to their own volumes of CoSi.", "search": "The learned potentials PET-MAD-XS and PET-MAD proposed forms of a slab, in three independent searches. They made 96 relaxations and 160 short anneals, over translations of one crystal and over the number of CoSi formula units at the interface. DFT's low forms then had 4 anneals of 20 ps on another learned potential. The orientation and the partner's termination were chosen, and not searched. The interface was kept sharp, so mixing and reaction weren't tried. The wire's termination was chosen too, and it kept its formula, though a real interface may be richer in one of its elements. r²SCAN+rVV10 relaxed 4 of the forms. The lowest (on the finer mesh, where several were close), or a more symmetric one within 0.03 eV of it, was closed into the superlattice, whose second interface is as cut. That was relaxed again when shaken. Nothing there was over 0.05 eV lower.", "known_errors": "On the same structures of nine interfaces with small repeats and no magnetic metal, two of them with compound wires, VASP's r²SCAN (with rVV10 for one), on other k-points, gave works of separation within 0.05 J/m², and within 1.4%, of our DFT code's. In 12 interfaces with elemental wires that were drawn at random, and in five on SiO2, further anneals of twice the length, from another seed, found no form over 0.05 eV lower. No conductor's thickness was tested. A real liner is often amorphous, off its formula, oxidised or mixed with the wire, and a small cell has no widely spaced misfit dislocations.", "lab_check": "This sort missed its lab check, of works of adhesion. Differences between pairs were off by 1.35 J/m², or 143% of their measured size. Ours was the weakest of the one to three interfaces that we calculated for a pair. Those are at 0 K, and their bare faces can be far more reactive than real ones, while most measurements were made hot.", "doubts": ["Some of these results are doubtful; see the notes after them."], "works": {"about": "The work of adhesion parts the two materials, and leaves a perfect face of CoSi. It's also the work of separation. The last work parts the wire itself, and leaves its 16 nearest atoms in the cell on the partner, in the nearest minimum.", "work_of_adhesion_J_m2": {"r²SCAN+rVV10": 0.43, "r²SCAN": 0.05, "rev-vdW-DF2": 0.42, "RPBE+D4": 0.57}, "work_of_parting_within_the_wire_J_m2": {"r²SCAN+rVV10": 3.85, "r²SCAN": 3.28, "rev-vdW-DF2": 3.76, "RPBE+D4": 5.18}, "weaker_cut_by_the_works_of_separation_and_of_parting": {"between the materials": ["r²SCAN+rVV10", "r²SCAN", "rev-vdW-DF2", "RPBE+D4"]}}, "r²SCAN+rVV10": {"surface_cells_of_wire_and_partner": [4, 15], "angle_between_their_shortest_lattice_vectors_deg": 15.0, "wire_strain_percent": 0, "partner_principal_strains_percent": [0.8, -3.0], "wire_thickness_A": 14.8, "partner_thickness_A": 6.5, "wire_atoms_in_a_full_layer": 16, "wire_atoms_added_at_the_interface": 0, "wires_outer_layers": [{"atoms": 16, "spacing_from_the_partners_first_layer_A": 3.54}], "pairs_across_the_interface": {"Co-C": {"shortest_A": 3.15}, "Si-C": {"shortest_A": 3.19}}, "layers": {"the wire's first layer": {"Co": {"atoms": 8, "bader_charge_e": -0.45, "hirshfeld_moment_muB": 0.0, "mean_size_of_those_moments_muB": 0.59, "range_of_heights_A": 0.82}, "Si": {"atoms": 8, "bader_charge_e": 0.4, "hirshfeld_moment_muB": 0.0, "range_of_heights_A": 0.6}}, "the partner's first layer": {"C": {"atoms": 30, "bader_charge_e": 0.0, "hirshfeld_moment_muB": 0.0, "range_of_heights_A": 0.06}}, "the wire's middle": {"Co": {"atoms": 16, "bader_charge_e": -0.54, "hirshfeld_moment_muB": 0.0}, "Si": {"atoms": 16, "bader_charge_e": 0.54, "hirshfeld_moment_muB": 0.0}}}, "work_functions_of_the_bare_faces_eV": {"wire": 4.69}, "sum_of_the_sizes_of_the_atoms_moments_muB": {"joined": 17.9, "parted between the materials": 19.5, "parted within the wire": 29.3}, "with_more_or_fewer_of_the_wires_atoms": {"about": "These are on the relaxations' mesh, with atoms taken from or given to bulk CoSi. The search's slabs have only about 8 Å of the wire, with a free face, and could slide and rebuild.", "lowest_slab_found_by_atoms_added_eV": {"-2": 1.62, "0": 0.0, "+2": 1.76}}}, "structure": {"about": "The superlattice's repeat, relaxed in r²SCAN+rVV10, in Å. The interface is at z = 10.65, with the wire below it, and x is the wire's [100].", "cell": [[8.749, 0.0, 0.0], [0.0, 8.749, 0.0], [1.906, 1.47, 21.306]], "atoms": ["Si 2.977 2.718 0.368", "Si 2.977 7.090 0.369", "Si 7.351 7.090 0.370", "Si 7.351 2.717 0.370", "Co 3.857 4.863 0.421", "Co 8.230 4.863 0.422", "Co 3.857 0.488 0.423", "Co 8.231 0.489 0.423", "Co 6.031 5.772 1.707", "Co 6.031 1.398 1.708", "Co 1.657 1.400 1.709", "Co 1.656 5.774 1.709", "Si 5.164 7.916 1.755", "Si 5.164 3.543 1.755", "Si 0.790 7.918 1.756", "Si 0.790 3.544 1.756", "Si 3.798 5.728 2.564", "Si 8.172 5.728 2.564", "Si 3.798 1.355 2.565", "Si 8.172 1.354 2.565", "Co 2.928 7.963 2.614", "Co 2.928 3.589 2.614", "Co 7.302 7.963 2.614", "Co 7.302 3.589 2.614", "Co 0.741 7.049 3.894", "Co 0.741 2.676 3.894", "Co 5.114 7.049 3.894", "Co 5.115 2.675 3.894", "Si 1.611 0.536 3.943", "Si 5.984 0.536 3.943", "Si 1.611 4.910 3.944", "Si 5.985 4.910 3.944", "Si 7.351 7.094 4.752", "Si 7.351 2.721 4.752", "Si 2.977 7.096 4.753", "Si 2.977 2.722 4.753", "Co 8.218 0.490 4.799", "Co 3.843 0.492 4.800", "Co 8.218 4.865 4.800", "Co 3.844 4.866 4.801", "Co 6.042 1.402 6.085", "Co 1.670 1.401 6.086", "Co 6.043 5.776 6.086", "Co 1.671 5.776 6.087", "Si 5.163 7.922 6.138", "Si 0.790 7.922 6.139", "Si 5.164 3.549 6.139", "Si 0.790 3.548 6.140", "Si 8.178 1.340 6.950", "Si 8.180 5.715 6.951", "Si 3.804 1.345 6.953", "Si 3.804 5.717 6.957", "Co 7.296 7.946 6.957", "Co 7.296 3.575 6.958", "Co 2.924 7.951 6.960", "Co 2.924 3.578 6.960", "Co 0.781 2.661 8.245", "Co 0.781 7.038 8.247", "Co 5.153 7.040 8.247", "Co 5.156 2.667 8.248", "Si 5.988 9.261 8.462", "Si 1.616 9.259 8.470", "Si 1.621 4.885 8.477", "Si 5.992 4.886 8.478", "Co 8.178 9.189 9.049", "Si 7.373 2.624 9.051", "Co 8.189 4.817 9.051", "Si 7.368 6.992 9.052", "Co 3.809 9.206 9.057", "Si 2.996 2.634 9.058", "Si 2.995 7.008 9.061", "Co 3.809 4.827 9.068", "C 3.658 4.771 12.214", "C 2.302 5.165 12.229", "C 4.055 3.415 12.231", "C 4.826 9.436 12.232", "C 3.470 1.082 12.234", "C 1.326 4.188 12.234", "C 3.075 2.438 12.236", "C 8.720 4.583 12.237", "C 1.720 2.833 12.241", "C 4.638 5.750 12.244", "C 1.908 6.520 12.248", "C 5.408 3.021 12.250", "C 8.325 5.939 12.250", "C 5.804 1.667 12.252", "C 2.491 8.853 12.253", "C 9.303 6.916 12.255", "C 5.220 8.080 12.256", "C 2.887 7.498 12.258", "C 7.553 8.666 12.258", "C 8.908 8.271 12.258", "C 6.574 7.686 12.260", "C 1.138 9.250 12.260", "C 4.243 7.103 12.262", "C 5.991 5.353 12.262", "C 7.740 3.604 12.262", "C 9.491 1.856 12.262", "C 6.385 4.000 12.265", "C 6.969 6.332 12.266", "C 7.158 1.272 12.270", "C 8.137 2.250 12.278", "C 3.593 1.201 15.536", "C 2.238 1.596 15.544", "C 1.842 2.950 15.548", "C 3.990 8.596 15.549", "C 4.761 5.868 15.554", "C 7.488 5.097 15.554", "C 4.571 2.179 15.555", "C 5.343 8.201 15.555", "C 6.508 4.119 15.555", "C 2.821 3.928 15.556", "C 5.738 6.847 15.556", "C 5.155 4.514 15.559", "C 8.843 4.702 15.559", "C 2.426 5.284 15.564", "C 5.925 1.786 15.564", "C 9.238 3.348 15.565", "C 4.177 3.535 15.566", "C 3.407 6.262 15.568", "C 10.008 9.366 15.568", "C 6.320 9.180 15.570", "C 7.092 6.451 15.572", "C 3.010 7.617 15.573", "C 9.821 5.679 15.573", "C 6.903 2.764 15.576", "C 8.655 9.762 15.577", "C 1.655 8.012 15.579", "C 8.259 2.369 15.584", "C 7.677 8.786 15.586", "C 9.427 7.034 15.595", "C 8.072 7.430 15.605", "Co 7.903 7.280 18.751", "Co 7.903 2.899 18.754", "Si 7.088 9.472 18.757", "Si 7.092 5.099 18.757", "Co 3.523 7.294 18.759", "Si 2.714 5.113 18.761", "Si 2.715 9.491 18.763", "Co 3.533 2.921 18.769", "Si 5.711 7.226 19.334", "Si 10.083 7.224 19.342", "Si 5.713 2.848 19.347", "Si 10.085 2.848 19.347", "Co 4.876 5.074 19.565", "Co 9.248 5.068 19.566", "Co 9.249 9.444 19.570", "Co 4.873 9.445 19.571", "Co 7.017 8.529 20.855", "Co 7.018 4.157 20.855", "Co 2.641 8.535 20.856", "Co 2.642 4.162 20.857", "Si 7.898 6.390 20.859", "Si 3.525 6.395 20.862", "Si 7.897 2.015 20.862", "Si 3.524 2.020 20.866"]}, "notes_on_the_results": {"doubts": ["The superlattice has an electronic state 0.74 eV below the one in which it was relaxed. The works take that state, with no new relaxation.", "For the superlattice our DFT code warned of lost_moment (in rev-vdW-DF2 and RPBE+D4) and unconfirmed_state (in r²SCAN).", "For the parted cell our DFT code warned of lost_moment (in rev-vdW-DF2 and RPBE+D4).", "For the cell that is parted in the wire our DFT code warned of changed_order (in r²SCAN+rVV10, r²SCAN, rev-vdW-DF2 and RPBE+D4), lost_moment (in rev-vdW-DF2 and RPBE+D4) and unconfirmed_state (in r²SCAN+rVV10 and r²SCAN)."]}, "run_times": ["search for the interface's forms with the learned potentials PET-MAD-XS and PET-MAD, 3 runs (124 atoms): 1,005 to 1,122 s each on 16 vCPUs (AMD EPYC, Intel Xeon).", "r²SCAN+rVV10 relaxation of a bulk crystal, in our DFT code, 2 runs (4 to 8 atoms): 12 to 23 s each on 8 vCPUs (AMD EPYC).", "r²SCAN+rVV10 relaxation, in our DFT code, 3 runs (122 to 156 atoms): 169 to 241 s each on 16 vCPUs (AMD EPYC).", "r²SCAN+rVV10 relaxation, in our DFT code, 8 runs (124 to 156 atoms): 8 to 86 s each on one H200.", "anneals by molecular dynamics, and relaxations with a learned potential, and not DFT (124 atoms): 377 s on one shared H100.", "search for the second interface's translation with the learned potential PET-MAD (156 atoms): 153 s on 8 vCPUs (AMD EPYC).", "r²SCAN+rVV10 single point, in our DFT code, 5 runs (156 atoms): 106 to 633 s each on one H200.", "r²SCAN relaxation of a bulk crystal, in our DFT code (8 atoms): 19 s on 8 vCPUs (AMD EPYC).", "r²SCAN single point, in our DFT code, 3 runs (156 atoms): 92 to 313 s each on one H200.", "rev-vdW-DF2 relaxation of a bulk crystal, in our DFT code (8 atoms): 24 s on 8 vCPUs (AMD EPYC).", "rev-vdW-DF2 single point, in our DFT code, 3 runs (156 atoms): 29 to 90 s each on one H200.", "RPBE+D4 relaxation of a bulk crystal, in our DFT code (8 atoms): 21 s on 8 vCPUs (AMD EPYC).", "RPBE+D4 single point, in our DFT code, 3 runs (156 atoms): 30 to 101 s each on one H200."]}